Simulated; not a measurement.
{"property": "segregation of a dopant, solute or vacancy to a planar fault", "host": "W", "host_structure": "bcc", "fault": "top of the slip by 1/2[1 1 -1] on (1 1 2)", "guest": "Ru on a site of W", "series": ["Guests on sites of W at the top of the slip by 1/2[1 1 -1] on (1 1 2) in bcc W"], "definition": "A segregation energy is that of the cell with the guest at a site, less that with it at the reference, 11.1 Å from the fault's middle. A negative one means that the fault binds the guest. The crystal has slipped by 0.43 of the vector, where its energy is highest, so a negative one lowers the barrier to slip.", "method": "r²SCAN in our DFT code, with plane waves and PAW, in a fixed periodic cell of 102 sites, in which the faults lie 22 Å apart and the guest 9.0 Å from its images. The learned potential PET-MAD, which knows no charge, relaxed 15 starts, with the guest or its neighbours pushed off each site. r²SCAN relaxed every atom, from each ideal site, keeping each start's symmetry, with each atomic plane's centre held sideways. The plane waves faded out smoothly about a cutoff of 450 eV, with Gaussian smearing of 0.2 eV, and energies are taken to zero width. It was relaxed on 4×4×1 k-points, and its energy is on 7×7×2. Our DFT code's search for lower electronic states ran on each final structure, on the coarser mesh, and included magnetic ones. PBEsol and RPBE repeated the main sites as single points on r²SCAN's structures, at 360 and 360 eV. The structures were scaled by 0.995 for PBEsol and 1.009 for RPBE, which brings the pure host to that functional's own volume. As one of a random few per cent, r²SCAN's single points were repeated in VASP 6.6.1, at 520 eV and from our DFT code's moments, on the coarser mesh and with our DFT code's change to the finer one added. There is no spin–orbit coupling, and no vibration or temperature. Neighbours are listed out to 3.35 Å, or to 1.22 times the nearest one's distance if that is more.", "known_errors": "These segregation energies haven't been checked against measurements. Wider or longer cells, or denser k-meshes, moved the energies of ten substitutional solutes in nonmagnetic elemental metals by 0.005 eV (5%) on average, and at most by 0.02. Larger cells weren't tried in compounds. A search with three times the starts and no symmetry changed one of 13 cases drawn at random, none of them an interstitial, by over 0.01 eV. That was Ni in TiN, by 0.06, which can leave its site in several directions. A metal's expansion is an estimate, corrected by the finer mesh's stress and a guessed stiffness, and can differ by 0.05 Å from its relaxed structure's.", "segregation_energy_on_the_site_nearest_the_fault's_middle_eV": {"r2SCAN": -0.977, "PBEsol": -0.939, "RPBE": -0.918, "r2SCAN in VASP": -0.978}, "agreement": "The methods agree on the sign. They span 0.06, or 6% of their mean size.", "sites": [{"height_ang": -0.75, "segregation_energy_eV": {"r2SCAN": -0.977, "PBEsol": -0.939, "RPBE": -0.918, "r2SCAN in VASP": -0.978}, "r2SCAN": {"without_the_guest": {"neighbours_ang": "2 W at 2.713, 5 W at 2.743, 1 W at 2.869, 3 W at 3.168", "bader_charge_e": -0.03}, "neighbours_ang": "1 W at 2.637, 1 W at 2.660, 3 W at 2.702, 1 W at 2.708, 1 W at 2.787, 1 W at 2.916, 2 W at 3.096, 1 W at 3.100", "move_off_the_site_ang": 0.11, "bader_charge_e": -0.77, "segregation_on_the_coarser_mesh_eV": -1.008}}, {"height_ang": -2.04, "segregation_energy_eV": {"r2SCAN": -0.625, "PBEsol": -0.586, "RPBE": -0.578, "r2SCAN in VASP": -0.627}, "r2SCAN": {"without_the_guest": {"neighbours_ang": "1 W at 2.736, 4 W at 2.743, 2 W at 2.747, 1 W at 2.869, 1 W at 3.162, 4 W at 3.169", "bader_charge_e": 0.03}, "neighbours_ang": "1 W at 2.681, 3 W at 2.727, 1 W at 2.765, 2 W at 2.780, 1 W at 2.868, 1 W at 3.109, 2 W at 3.123, 1 W at 3.167, 1 W at 3.172", "move_off_the_site_ang": 0.06, "bader_charge_e": -0.73, "segregation_on_the_coarser_mesh_eV": -0.639}}, {"height_ang": -3.34, "segregation_energy_eV": {"r2SCAN": -0.25}, "r2SCAN": {"without_the_guest": {"neighbours_ang": "1 W at 2.732, 2 W at 2.738, 5 W at 2.745, 1 W at 3.158, 2 W at 3.163, 3 W at 3.170", "bader_charge_e": 0.01}, "neighbours_ang": "5 W at 2.743, 2 W at 2.752, 1 W at 2.763, 1 W at 3.129, 4 W at 3.144, 1 W at 3.148", "move_off_the_site_ang": 0.01, "bader_charge_e": -0.74, "segregation_on_the_coarser_mesh_eV": -0.247}}, {"height_ang": -9.8, "segregation_energy_eV": {"r2SCAN": 0.01}, "r2SCAN": {"without_the_guest": {"neighbours_ang": "8 W at 2.744, 6 W at 3.169", "bader_charge_e": 0.0}, "neighbours_ang": "6 W at 2.752, 2 W at 2.755, 3 W at 3.143, 3 W at 3.147", "move_off_the_site_ang": 0.0, "bader_charge_e": -0.75, "segregation_on_the_coarser_mesh_eV": 0.019}}, {"height_ang": -11.09, "role": "the reference", "stands_at_eV": 0.0, "r2SCAN": {"without_the_guest": {"neighbours_ang": "8 W at 2.744, 6 W at 3.169", "bader_charge_e": 0.0}, "neighbours_ang": "8 W at 2.753, 2 W at 3.141, 4 W at 3.146", "move_off_the_site_ang": 0.0, "bader_charge_e": -0.75}}], "relaxation_volume_at_the_reference_from_the_cell's_pressure_r2SCAN_ang3": -1.9, "clean_fault_r2SCAN": {"energy_mJ_per_m2": 2019, "expansion_along_the_normal_ang": 0.19, "volume_for_each_site_ang3": 16.05}, "perfect_crystal_r2SCAN": {"space_group": "Im-3m (229)", "unstrained_cell_to_which_the_indices_refer": {"a_ang": 3.169, "b_ang": 3.169, "c_ang": 3.169, "alpha": 90.0, "beta": 90.0, "gamma": 90.0}, "bulk_modulus_at_fixed_shape_and_sites_GPa": 319}, "structures_r2SCAN": {"about": "The atoms are those nearest the guest, in Å from it, with z along the fault's normal.", "cell_ang": [[0.0, -8.963, 0.0], [8.233, 4.482, 0.0], [0.65, -2.241, 22.181]], "at_a_height_of_-0.75_ang": ["Ru 0.000 0.000 0.000", "W 0.876 -0.004 -2.487", "W 2.657 -0.005 0.117", "W -0.315 2.177 1.568", "W -0.947 2.241 -1.177", "W -0.315 -2.183 1.564", "W -0.945 -2.248 -1.178", "W -2.784 -0.005 0.112", "W 0.623 -0.004 2.849", "W 1.787 2.233 -1.182", "W -1.859 -0.004 -2.479", "W 1.787 -2.242 -1.181", "W -2.137 -0.004 2.914", "W 2.444 2.261 1.612", "W 2.448 -2.271 1.613", "W -3.035 2.223 1.604", "W -3.037 -2.231 1.604", "W -0.036 2.235 -3.759", "W -0.036 -2.244 -3.759", "W 3.614 -0.004 -2.475", "W 3.356 -0.005 2.878", "W -3.695 2.240 -1.181", "W -3.694 -2.250 -1.182", "W -0.022 -4.486 0.116", "W -1.213 2.232 4.175", "W -1.212 -2.241 4.174", "W 1.523 2.233 4.178", "W 1.523 -2.241 4.178"], "at_the_reference": ["Ru 0.000 0.000 0.000", "W 0.917 0.000 -2.594", "W -0.917 0.000 2.594", "W 0.914 -2.250 1.297", "W -0.914 2.250 -1.297", "W 0.913 2.250 1.297", "W -0.913 -2.250 -1.297", "W 2.755 0.000 0.000", "W -2.755 0.000 0.000", "W 1.815 0.000 2.564", "W -1.815 0.000 -2.564", "W 1.819 -2.223 -1.282", "W -1.819 2.223 1.282", "W 1.819 2.224 -1.283", "W -1.819 -2.224 1.283", "W 3.650 -2.238 1.291", "W -3.650 2.238 -1.291", "W 3.650 2.239 1.291", "W -3.650 -2.239 -1.291", "W -3.654 0.000 2.581", "W 3.654 0.000 -2.581", "W 0.000 -2.238 -3.874", "W 0.000 2.238 3.874", "W 0.000 2.238 -3.873", "W 0.000 -2.238 3.873", "W 0.000 4.482 0.000"]}, "run_times": ["r²SCAN relaxation of the perfect crystal, in our DFT code (1 atoms): 11 s on 8 vCPUs (AMD EPYC).", "r²SCAN single points of the perfect crystal, in our DFT code (17 atoms): 306 s on 8 vCPUs (AMD EPYC).", "r²SCAN relaxations and single points along a slip, in our DFT code, 2 runs (17 atoms): 165 to 1,400 s each on 16 vCPUs (AMD EPYC).", "a search of a guest's sites and forms on the learned potential PET-MAD (102 atoms): 51 s on 16 vCPUs (AMD EPYC).", "r²SCAN runs of the wide cell without a guest, in our DFT code, 2 runs (102 atoms): 457 to 720 s each on 16 vCPUs (AMD EPYC, Intel Xeon).", "r²SCAN relaxation and single point of a guest at one site, in our DFT code, 5 runs (102 atoms): 1,373 to 4,064 s each on 16 vCPUs (AMD EPYC, Intel Xeon, Intel Xeon 6975P-C).", "PBEsol search for the perfect crystal's volume, in our DFT code (1 atoms): 5 s on 8 vCPUs (AMD EPYC).", "PBEsol single points on r²SCAN's structures, in our DFT code, 3 runs (102 atoms): 497 to 1,399 s each on 16 vCPUs (AMD EPYC, Intel Xeon).", "RPBE search for the perfect crystal's volume, in our DFT code (1 atoms): 5 s on 8 vCPUs (AMD EPYC).", "RPBE single points on r²SCAN's structures, in our DFT code, 3 runs (102 atoms): 598 to 842 s each on 16 vCPUs (Intel Xeon, Intel Xeon 6975P-C)."]}